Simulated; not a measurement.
{"material": "I4₁/amd TaBO₄(100) on P6₃/mmc YCuO₂(11-20)", "family": "junctions of semiconductors and insulators", "design": {"substrate": "YCuO2", "film": "TaBO4", "fit": 1}, "method": "One abrupt interface between two stoichiometric slabs in vacuum, at 0 K, with the film strained to the substrate. Indices are on the axes of each space group's standard setting. Each crystal was relaxed beforehand in r²SCAN+rVV10 in VASP. The learned potential PET-MAD ranked its faces and endings, and with D3 chose the arrangement, and but for magnetic metals and some other magnets set the film's thinning and inner displacements and each slab's far face, which DFT holds as they are. r²SCAN+rVV10 in our DFT code (PAW, 480 eV, dipole correction) relaxed up to 6 Å on each side of the interface, and the same atoms of each slab alone, for up to three pairs of endings. The values are those of the pair with the highest work of separation less the cost of its two cuts, which is the potential's less what the bare slabs gain in DFT. Band edges are those of the unstrained bulk crystals in HSE06, plus any spin–orbit shift from r²SCAN in VASP, lined up by the atoms' potentials in each slab's middle, and followed to the interface along any field there.", "check_against_measurements": {"summary": "The valence offsets were compared with published measurements on 103 pairs, whatever face was measured, and the conduction offsets on 40, many of them derived from measured gaps. They were 0.91 and 0.93 eV off (root mean square). Half of the valence offsets were within 0.38 eV, but 19 missed by over 1 eV, and the worst by 3.9 eV. Sorted afterwards, those with a face that is said to be made neutral by a partly filled plane, or with a warning of a field, did no better than predicting no change, and those with a gap of over 6 eV were about 1.2 eV off. The work and the dipole are unchecked. About a fifth of the library was added after this comparison: most of its magnets, ordered alloys and semimetals, every crystal of over 24 atoms, and those with Pr, Nd or a noble gas.", "properties": {"valence offset": {"bar": "missed, with a mean error in a change of 0.92 eV, against a bar of 0.35 and 1.76 for predicting no change", "least_change_taken_as_resolved": "0.95 eV"}, "conduction offset": {"bar": "missed, with a mean error in a change of 0.70 eV, against a bar of 0.35 and 1.42 for predicting no change", "least_change_taken_as_resolved": "0.95 eV"}}}, "warnings": ["Nothing tests how far the two crystals would react in time, or whether this interface could be grown. Other faces, endings or oxygen contents can give very different values."], "caution": "Some of these results are doubtful; see the notes after them.", "substrate": {"formula": "YCuO2", "space_group": "P6_3/mmc", "lattice_lengths_A": [3.519, 3.519, 11.347], "face": "(11-20)", "cells_in_the_ending": 1, "outer_planes_before_relaxing": "Y₂Cu₂O₄, Y₂Cu₂O₄ at 1.8 Å", "on_the_relaxed_bare_face": "each element's outermost atom lies at a depth of 0.0 Å for O, 0.1 Å for Y and 0.1 Å for Cu", "hse06_gap_eV": 3.93, "r2scan_rvv10_gap_without_spin_orbit_coupling_eV": 2.94, "spin_orbit_coupling_included": true, "bare_ionisation_energy_eV": 4.9, "bare_electron_affinity_eV": 0.97}, "film": {"formula": "TaBO4", "space_group": "I4_1/amd", "lattice_lengths_A": [6.203, 6.203, 5.486], "face": "(100)", "cells_in_the_ending": 1, "outer_planes_before_relaxing": "O₂, Ta₂B₂O₄ at 1.1 Å, O₂ at 2.2 Å", "on_the_relaxed_bare_face": "each element's outermost atom lies at a depth of 0.0 Å for O, 0.9 Å for B and 1.1 Å for Ta", "note": "The lattice lengths are the unstrained crystal's, and the bare levels the strained film's.", "hse06_gap_eV": 5.29, "r2scan_rvv10_gap_without_spin_orbit_coupling_eV": 4.11, "spin_orbit_coupling_included": true, "bare_ionisation_energy_eV": 8.97, "bare_electron_affinity_eV": 3.67}, "fit": "2 cells of TaBO₄(100) on 1 of YCuO₂(11-20), with [010] along [1-100], in 69.2 Å² and 232 atoms; the film is strained by +3.4% and −1.8% in the plane and −0.8% along its normal", "values": {"valence_offset_eV": -2.5, "conduction_offset_eV": -1.13, "work_of_separation_J_per_m2": 1.52, "shortest_distance_across_A": 1.93, "interface_dipole_eV": 1.57, "alignment": "staggered (type II), with the lower conduction edge in TaBO₄ and the higher valence edge in YCuO₂"}, "standard_errors": {}, "definitions": {"valence_offset_eV": "The film's valence edge less the substrate's.", "conduction_offset_eV": "The film's conduction edge less the substrate's.", "work_of_separation_J_per_m2": "The energy to part the interface into two relaxed slabs, with the film still strained.", "shortest_distance_across_A": "The shortest distance between an atom of the substrate and one of the film.", "interface_dipole_eV": "How far joining raises the film's levels against the substrate's, from where a common vacuum level puts them."}, "search": ["the learned potential PET-MAD, with D3's dispersion, relaxed 32 placings, and has a work of separation of 1.55 J/m² for this one", "YCuO₂ ends, before relaxing and in one cell of its face, in Y₂Cu₂O₄, Y₂Cu₂O₄ at 1.8 Å", "TaBO₄ ends, before relaxing and in one cell of its face, in O₂, Ta₂B₂O₄ at 1.1 Å, O₂ at 2.2 Å"], "other_endings": [], "bonding": "shortest distance across 1.93 Å (Ta–O, the film's atom first); contacts within 1.17 times their covalent radii and 0.7 Å of both atoms' shortest: Ta–O 2.9 per nm² at 1.93–1.96 Å, O–Y 8.7 per nm² at 2.24–2.66 Å, B–Y 2.9 per nm² at 2.89–2.97 Å, Ta–Cu 1.4 per nm² at 3.39 Å", "structure": {"cell_A": [[6.095, 0.0, 0.0], [0.0, 11.347, 0.0], [0.0, 0.0, 50.4]], "symbols": "Y Y Cu Cu O O O O Y Y Cu Cu O O O O Y Y Cu Cu O O O O Y Y Cu Cu O O O O Y Y Cu Cu O O O O Y Y Cu Cu O O O O Y Y Cu Cu O O O O Y Y Cu Cu O O O O Y Y Cu Cu O O O O Y Y Cu Cu O O O O Y Y Cu Cu O O O O O O Ta Ta B B O O O O O O O O Ta Ta B B O O O O O O O O Ta Ta B B O O O O O O O O Ta Ta B B O O O O O O O O Ta Ta B B O O O O O O O O Ta Ta B B O O O O O O O O Ta Ta B B O O O O O O O O Ta Ta B B O O O O O O O O Ta Ta B B O O O O O O O O Ta Ta B B O O O O O O O O Ta Ta B B O O O O O O O O Ta Ta B B O O O O O O", "substrate_atoms": 88, "positions_from_the_learned_potential_A": [[6.09, 11.34, 7.01], [6.09, 5.68, 7.01], [4.25, 2.83, 7.05], [1.86, 8.5, 7.05], [4.21, 1.04, 6.94], [1.87, 10.29, 6.96], [1.88, 6.71, 6.95], [4.22, 4.62, 6.95], [3.05, 11.35, 8.51], [3.05, 5.67, 8.51], [0.94, 2.84, 8.65], [5.14, 8.51, 8.66], [0.99, 1.04, 8.61], [5.1, 10.31, 8.62], [5.1, 6.71, 8.61], [0.99, 4.64, 8.61], [6.09, 0.0, 10.4], [6.09, 5.67, 10.4], [4.07, 2.84, 10.34], [2.03, 8.51, 10.34], [4.06, 1.02, 10.36], [2.03, 10.32, 10.36], [2.03, 6.69, 10.36], [4.06, 4.65, 10.36], [3.05, 0.0, 12.12], [3.05, 5.67, 12.12], [1.02, 2.84, 12.12], [5.08, 8.51, 12.12], [1.02, 1.02, 12.12], [5.08, 10.32, 12.12], [5.08, 6.7, 12.12], [1.02, 4.65, 12.12], [6.09, 0.0, 13.88], [6.09, 5.67, 13.88], [4.06, 2.84, 13.88], [2.03, 8.51, 13.88], [4.06, 1.02, 13.88], [2.03, 10.32, 13.88], [2.03, 6.7, 13.88], [4.06, 4.65, 13.88], [3.05, 0.0, 15.64], [3.05, 5.67, 15.64], [1.02, 2.84, 15.64], [5.08, 8.51, 15.64], [1.02, 1.02, 15.64], [5.08, 10.32, 15.64], [5.08, 6.7, 15.64], [1.02, 4.65, 15.64], [6.09, 0.0, 17.4], [6.09, 5.67, 17.4], [4.06, 2.84, 17.4], [2.03, 8.51, 17.4], [4.06, 1.02, 17.4], [2.03, 10.32, 17.4], [2.03, 6.7, 17.4], [4.06, 4.65, 17.4], [3.05, 0.0, 19.16], [3.05, 5.67, 19.16], [1.02, 2.84, 19.16], [5.08, 8.51, 19.16], [1.02, 1.02, 19.16], [5.08, 10.32, 19.16], [5.08, 6.7, 19.16], [1.02, 4.65, 19.16], [6.07, 11.34, 20.94], [6.09, 5.52, 20.92], [4.03, 2.77, 20.99], [1.99, 8.46, 20.94], [4.03, 0.94, 21.01], [1.99, 10.29, 20.83], [2.0, 6.63, 20.98], [4.02, 4.6, 20.77], [2.98, 11.06, 22.73], [3.05, 5.53, 22.64], [1.13, 2.54, 22.84], [4.98, 8.21, 22.5], [0.93, 0.71, 23.01], [4.99, 10.03, 22.49], [5.18, 6.42, 22.7], [1.1, 4.39, 22.72], [0.02, 10.39, 24.32], [5.68, 4.86, 24.35], [3.98, 2.27, 24.07], [2.96, 8.11, 24.32], [4.09, 0.64, 24.85], [1.89, 9.41, 23.57], [3.83, 6.54, 25.0], [4.23, 3.82, 23.24], [4.06, 6.5, 43.46], [1.02, 7.27, 43.46], [1.02, 3.22, 42.34], [4.07, 4.87, 42.34], [4.06, 1.9, 42.53], [1.02, 6.19, 42.53], [2.99, 2.95, 42.53], [2.09, 5.14, 42.54], [5.14, 2.95, 42.54], [6.04, 5.14, 42.54], [1.02, 7.12, 41.24], [4.06, 6.64, 41.24], [1.01, 3.75, 40.41], [4.07, 4.35, 40.41], [4.06, 6.18, 39.3], [1.02, 1.91, 39.3], [1.01, 4.75, 39.3], [4.07, 3.35, 39.3], [6.02, 5.73, 39.29], [5.16, 2.36, 39.29], [2.12, 5.73, 39.29], [2.97, 2.36, 39.3], [4.08, 4.32, 38.19], [1.01, 3.77, 38.19], [4.05, 6.61, 37.33], [1.03, 7.16, 37.33], [1.02, 3.34, 36.22], [4.06, 4.76, 36.22], [4.06, 1.91, 36.22], [1.02, 6.18, 36.22], [2.98, 2.91, 36.22], [2.11, 5.19, 36.22], [5.17, 2.9, 36.23], [6.01, 5.19, 36.23], [1.03, 7.16, 35.12], [4.06, 6.6, 35.12], [1.0, 3.77, 34.25], [4.08, 4.32, 34.25], [4.07, 6.17, 33.15], [1.02, 1.92, 33.15], [1.02, 4.75, 33.15], [4.07, 3.34, 33.15], [6.02, 5.74, 33.14], [5.15, 2.35, 33.14], [2.12, 5.74, 33.15], [2.96, 2.35, 33.15], [4.08, 4.32, 32.04], [1.01, 3.77, 32.04], [4.05, 6.61, 31.18], [1.03, 7.16, 31.18], [1.01, 3.34, 30.11], [4.06, 4.75, 30.06], [4.06, 1.88, 30.03], [1.02, 6.15, 30.12], [2.96, 2.89, 30.04], [2.1, 5.18, 30.08], [5.17, 2.88, 30.05], [6.02, 5.18, 30.1], [0.99, 7.13, 28.99], [4.06, 6.56, 28.95], [0.98, 3.77, 28.1], [4.08, 4.28, 28.11], [4.02, 6.1, 26.89], [1.04, 1.95, 27.09], [1.03, 4.67, 26.91], [4.1, 3.31, 26.97], [6.05, 5.75, 26.69], [5.18, 2.27, 26.93], [2.07, 5.72, 26.99], [2.97, 2.29, 26.92], [4.11, 4.24, 25.91], [1.01, 3.69, 25.86], [4.06, 0.83, 43.46], [1.02, 1.59, 43.46], [1.02, 8.9, 42.34], [4.07, 10.54, 42.34], [4.06, 7.57, 42.53], [1.02, 0.52, 42.53], [2.99, 8.62, 42.53], [2.09, 10.82, 42.54], [5.14, 8.62, 42.54], [6.04, 10.82, 42.54], [1.02, 1.45, 41.24], [4.06, 0.97, 41.24], [1.01, 9.42, 40.41], [4.07, 10.02, 40.41], [4.06, 0.51, 39.3], [1.02, 7.58, 39.3], [1.01, 10.42, 39.3], [4.07, 9.02, 39.3], [6.02, 0.06, 39.29], [5.16, 8.03, 39.29], [2.12, 0.05, 39.29], [2.97, 8.04, 39.3], [4.08, 10.0, 38.19], [1.01, 9.44, 38.19], [4.05, 0.93, 37.33], [1.03, 1.49, 37.33], [1.02, 9.01, 36.22], [4.06, 10.43, 36.22], [4.06, 7.59, 36.22], [1.02, 0.51, 36.22], [2.98, 8.58, 36.22], [2.11, 10.86, 36.22], [5.17, 8.57, 36.23], [6.01, 10.86, 36.23], [1.03, 1.49, 35.12], [4.06, 0.93, 35.12], [1.0, 9.44, 34.25], [4.08, 10.0, 34.25], [4.07, 0.5, 33.15], [1.02, 7.59, 33.15], [1.02, 10.42, 33.15], [4.07, 9.02, 33.15], [6.02, 0.07, 33.14], [5.15, 8.03, 33.14], [2.12, 0.06, 33.15], [2.96, 8.03, 33.15], [4.08, 10.0, 32.04], [1.01, 9.44, 32.04], [4.05, 0.93, 31.18], [1.03, 1.49, 31.18], [1.01, 9.02, 30.12], [4.07, 10.44, 30.05], [4.06, 7.56, 30.04], [1.02, 0.48, 30.11], [2.96, 8.57, 30.03], [2.12, 10.87, 30.09], [5.16, 8.57, 30.05], [6.02, 10.87, 30.11], [1.01, 1.47, 28.95], [4.08, 0.89, 28.93], [1.01, 9.48, 28.18], [4.12, 9.99, 28.06], [4.07, 0.38, 26.8], [1.03, 7.6, 27.15], [1.06, 10.34, 27.0], [4.13, 8.97, 26.98], [6.09, 0.06, 26.75], [5.18, 7.93, 27.03], [2.12, 0.02, 26.91], [2.96, 8.0, 27.04], [4.21, 9.81, 25.84], [1.0, 9.3, 26.0]], "relaxed_positions_A": [[6.09, 11.34, 7.01], [6.09, 5.68, 7.01], [4.25, 2.83, 7.05], [1.86, 8.5, 7.05], [4.21, 1.04, 6.94], [1.87, 10.29, 6.96], [1.88, 6.71, 6.95], [4.22, 4.62, 6.95], [3.05, 11.35, 8.51], [3.05, 5.67, 8.51], [0.94, 2.84, 8.65], [5.14, 8.51, 8.66], [0.99, 1.04, 8.61], [5.1, 10.31, 8.62], [5.1, 6.71, 8.61], [0.99, 4.64, 8.61], [6.09, 0.0, 10.4], [6.09, 5.67, 10.4], [4.07, 2.84, 10.34], [2.03, 8.51, 10.34], [4.06, 1.02, 10.36], [2.03, 10.32, 10.36], [2.03, 6.69, 10.36], [4.06, 4.65, 10.36], [3.05, 0.0, 12.12], [3.05, 5.67, 12.12], [1.02, 2.84, 12.12], [5.08, 8.51, 12.12], [1.02, 1.02, 12.12], [5.08, 10.32, 12.12], [5.08, 6.7, 12.12], [1.02, 4.65, 12.12], [6.09, 0.0, 13.88], [6.09, 5.67, 13.88], [4.06, 2.84, 13.88], [2.03, 8.51, 13.88], [4.06, 1.02, 13.88], [2.03, 10.32, 13.88], [2.03, 6.7, 13.88], [4.06, 4.65, 13.88], [3.05, 0.0, 15.64], [3.05, 5.67, 15.64], [1.02, 2.84, 15.64], [5.08, 8.51, 15.64], [1.02, 1.02, 15.64], [5.08, 10.32, 15.64], [5.08, 6.7, 15.64], [1.02, 4.65, 15.64], [6.09, 0.0, 17.4], [6.09, 5.67, 17.4], [4.06, 2.84, 17.4], [2.03, 8.51, 17.4], [4.06, 1.02, 17.4], [2.03, 10.32, 17.4], [2.03, 6.7, 17.4], [4.06, 4.65, 17.4], [3.05, 0.0, 19.16], [3.05, 5.67, 19.16], [1.02, 2.84, 19.16], [5.08, 8.51, 19.16], [1.02, 1.02, 19.16], [5.08, 10.32, 19.16], [5.08, 6.7, 19.16], [1.02, 4.65, 19.16], [6.07, 11.34, 20.93], [6.09, 5.52, 20.91], [4.02, 2.75, 20.92], [1.99, 8.44, 20.92], [4.02, 0.93, 21.02], [1.98, 10.28, 20.84], [2.0, 6.62, 20.98], [4.03, 4.59, 20.77], [2.98, 11.05, 22.71], [3.06, 5.5, 22.62], [1.08, 2.53, 22.84], [4.98, 8.21, 22.55], [0.94, 0.71, 23.02], [4.99, 10.03, 22.51], [5.17, 6.43, 22.72], [1.1, 4.39, 22.72], [0.01, 10.42, 24.33], [5.72, 4.91, 24.35], [4.12, 2.26, 24.04], [2.88, 8.07, 24.32], [4.12, 0.66, 24.87], [1.87, 9.42, 23.61], [3.78, 6.56, 25.03], [4.26, 3.85, 23.29], [4.07, 6.52, 43.47], [1.02, 7.29, 43.47], [1.02, 3.24, 42.36], [4.07, 4.89, 42.36], [4.07, 1.92, 42.55], [1.02, 6.21, 42.55], [3.0, 2.97, 42.55], [2.09, 5.16, 42.55], [5.14, 2.97, 42.55], [6.04, 5.16, 42.55], [1.02, 7.14, 41.26], [4.07, 6.66, 41.26], [1.02, 3.77, 40.43], [4.07, 4.37, 40.43], [4.07, 6.2, 39.32], [1.02, 1.93, 39.32], [1.02, 4.77, 39.31], [4.07, 3.37, 39.31], [6.02, 5.76, 39.31], [5.17, 2.38, 39.31], [2.12, 5.75, 39.31], [2.97, 2.39, 39.31], [4.08, 4.35, 38.21], [1.01, 3.79, 38.21], [4.05, 6.63, 37.35], [1.04, 7.18, 37.35], [1.02, 3.36, 36.24], [4.07, 4.78, 36.24], [4.07, 1.94, 36.24], [1.02, 6.2, 36.24], [2.98, 2.93, 36.24], [2.11, 5.21, 36.24], [5.17, 2.92, 36.24], [6.01, 5.21, 36.24], [1.03, 7.18, 35.13], [4.06, 6.63, 35.13], [1.0, 3.79, 34.27], [4.08, 4.35, 34.27], [4.07, 6.2, 33.16], [1.02, 1.94, 33.16], [1.02, 4.77, 33.16], [4.07, 3.37, 33.16], [6.03, 5.76, 33.16], [5.16, 2.37, 33.16], [2.12, 5.76, 33.16], [2.97, 2.37, 33.17], [4.08, 4.35, 32.05], [1.01, 3.79, 32.05], [4.05, 6.63, 31.19], [1.04, 7.18, 31.19], [1.02, 3.36, 30.11], [4.07, 4.77, 30.07], [4.07, 1.9, 30.05], [1.02, 6.18, 30.13], [2.96, 2.91, 30.06], [2.11, 5.2, 30.1], [5.17, 2.91, 30.08], [6.02, 5.21, 30.12], [0.99, 7.17, 29.0], [4.07, 6.59, 28.97], [0.98, 3.8, 28.13], [4.1, 4.29, 28.13], [4.03, 6.13, 26.9], [1.05, 1.97, 27.09], [1.05, 4.7, 26.94], [4.11, 3.34, 26.98], [6.06, 5.79, 26.7], [5.18, 2.29, 26.95], [2.08, 5.74, 27.03], [2.98, 2.32, 26.94], [4.14, 4.28, 25.94], [1.03, 3.71, 25.9], [4.07, 0.85, 43.47], [1.02, 1.61, 43.47], [1.02, 8.92, 42.36], [4.07, 10.56, 42.36], [4.07, 7.6, 42.55], [1.02, 0.54, 42.55], [3.0, 8.65, 42.55], [2.09, 10.84, 42.55], [5.14, 8.64, 42.55], [6.04, 10.84, 42.55], [1.02, 1.47, 41.26], [4.07, 0.99, 41.26], [1.02, 9.44, 40.43], [4.07, 10.04, 40.43], [4.07, 0.53, 39.32], [1.02, 7.61, 39.32], [1.02, 10.44, 39.31], [4.07, 9.04, 39.31], [6.02, 0.08, 39.31], [5.17, 8.05, 39.31], [2.12, 0.08, 39.31], [2.97, 8.06, 39.31], [4.08, 10.02, 38.21], [1.01, 9.46, 38.21], [4.05, 0.95, 37.35], [1.04, 1.51, 37.35], [1.02, 9.03, 36.24], [4.07, 10.45, 36.24], [4.07, 7.61, 36.24], [1.02, 0.53, 36.24], [2.98, 8.6, 36.24], [2.11, 10.88, 36.24], [5.17, 8.6, 36.24], [6.01, 10.89, 36.24], [1.03, 1.51, 35.13], [4.06, 0.95, 35.13], [1.0, 9.46, 34.27], [4.08, 10.02, 34.27], [4.07, 0.52, 33.16], [1.02, 7.61, 33.16], [1.02, 10.45, 33.16], [4.07, 9.04, 33.16], [6.03, 0.09, 33.16], [5.16, 8.05, 33.16], [2.12, 0.09, 33.16], [2.97, 8.05, 33.17], [4.08, 10.02, 32.05], [1.01, 9.46, 32.05], [4.05, 0.95, 31.19], [1.04, 1.51, 31.19], [1.02, 9.04, 30.13], [4.07, 10.46, 30.05], [4.06, 7.59, 30.06], [1.03, 0.51, 30.12], [2.97, 8.6, 30.05], [2.12, 10.89, 30.11], [5.17, 8.59, 30.07], [6.02, 10.9, 30.12], [1.02, 1.51, 28.97], [4.08, 0.92, 28.95], [1.01, 9.51, 28.2], [4.12, 10.02, 28.08], [4.08, 0.41, 26.81], [1.04, 7.62, 27.13], [1.06, 10.37, 27.02], [4.13, 9.0, 26.99], [6.1, 0.1, 26.78], [5.18, 7.95, 27.03], [2.13, 0.06, 26.94], [2.96, 8.03, 27.06], [4.21, 9.85, 25.86], [1.0, 9.33, 26.03]], "largest_force_eV_per_A": 0.026}, "notes_on_the_results": {"warnings": ["The joined cell has rearranged, moving an atom of O in YCuO₂ by 1.9 Å, and another search could end elsewhere."]}, "run_times": ["structure search with the learned potential PET-MAD and D3 (232 atoms): 818 s on 16 vCPUs (Intel Xeon).", "r²SCAN+rVV10 potentials and edges of a bulk crystal in our DFT code, 2 runs (8 to 12 atoms): 6 to 7 s each on 16 vCPUs (AMD EPYC).", "HSE06 band edges of a bulk crystal in our DFT code, 2 runs (8 to 12 atoms): 8 to 12 s each on 16 vCPUs (AMD EPYC).", "r²SCAN+rVV10 relaxation of a slab in our DFT code, 3 runs (88 to 232 atoms): 101 to 1,632 s each on 16 vCPUs (Intel Xeon).", "r²SCAN+rVV10 single point of a slab in our DFT code, 3 runs (88 to 232 atoms): 66 to 502 s each on 16 vCPUs (AMD EPYC, Intel Xeon)."]}